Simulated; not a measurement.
{"material": "amorphous Ge₁₉As₁₁Se₇₀", "family": "chalcogenide glasses", "design": {"Ge": 19, "As": 11, "Sb": 0, "Si": 0, "Ga": 0, "chalcogens": {"Se": 100}}, "nominal_atomic_percent": {"Ge": 19, "As": 11, "Se": 70.0}, "method": "One small cell of this glass, which a learned potential quenched from the melt. r²SCAN-D3 in the DFT code relaxed the atoms without spin, in a cell whose volume the potential had set, and HSE06 was run on the result. A gap lies between a cell's highest filled and lowest empty levels at Γ. The gap without tail states leaves about four orbitals per hundred atoms out of each band. The formation energy is from the elements' crystals, with no correction. The quench is many orders of magnitude faster than any real melt's, and the glass has no hydrogen or pores, so a deposited film may be denser or lighter. This composition may crystallise or unmix when it is really melted. In tests r²SCAN-D3 lowered the potential's resting cells by 20 to 75 meV/atom, so the potential's structures are approximate.", "check_against_measurements": "None of these values has been checked against measurements.", "atoms_in_the_cell": {"As": 8, "Ge": 15, "Se": 55}, "shows_crystalline_order": false, "formation_energy_ev_per_atom": -0.112, "r2scan_gap_ev": 0.67, "r2scan_gap_without_tail_states_ev": 1.943, "hse06_gap_ev": 1.114, "hse06_gap_without_tail_states_ev": 2.527, "relaxation": {"converged": true, "steps": 16, "energy_change_ev": -1.616, "largest_force_left_ev_per_angstrom": 0.051}, "structure_from_the_learned_potential": {"cubic_cell_side_angstrom": 13.606, "positions_angstrom": {"As": [[3.993, 7.32, 11.166], [4.655, 9.553, 6.539], [7.818, 10.297, 2.536], [1.531, 10.061, 7.46], [12.109, 0.404, 8.453], [8.987, 12.298, 9.342], [4.619, 3.806, 7.259], [4.111, 0.212, 0.158]], "Ge": [[10.97, 6.182, 10.172], [8.02, 0.973, 3.057], [9.218, 4.194, 8.098], [0.903, 6.757, 2.612], [11.25, 0.962, 1.879], [12.294, 9.269, 9.05], [0.699, 0.125, 0.709], [5.465, 0.883, 5.582], [9.721, 8.208, 1.037], [6.362, 6.685, 8.065], [3.491, 7.895, 0.593], [6.86, 13.59, 11.386], [12.073, 6.489, 13.55], [2.904, 0.807, 3.346], [12.923, 3.57, 8.405]], "Se": [[0.101, 10.724, 10.333], [11.115, 10.389, 7.287], [5.394, 7.484, 1.984], [6.515, 2.278, 1.686], [13.003, 7.22, 4.385], [6.383, 7.216, 11.548], [2.801, 5.69, 3.591], [3.593, 9.764, 8.701], [2.791, 2.605, 8.335], [12.995, 4.964, 5.078], [2.553, 9.544, 5.342], [0.384, 7.951, 8.053], [1.577, 4.097, 4.816], [1.493, 4.515, 8.769], [3.211, 5.896, 12.974], [4.437, 2.453, 4.139], [3.79, 13.038, 6.515], [12.162, 2.266, 10.18], [11.984, 8.784, 0.584], [0.043, 12.039, 2.269], [1.607, 2.03, 1.799], [13.502, 5.113, 1.233], [6.414, 2.185, 7.324], [12.716, 11.911, 6.617], [9.309, 13.257, 1.582], [12.105, 12.346, 10.72], [9.371, 2.454, 4.366], [12.949, 5.875, 11.417], [9.716, 0.536, 7.944], [9.064, 8.356, 3.303], [4.008, 12.642, 2.271], [12.545, 0.016, 3.649], [5.474, 9.62, 2.914], [11.541, 5.515, 7.908], [4.804, 7.155, 6.339], [7.071, 13.053, 4.616], [6.567, 12.636, 9.235], [5.448, 4.847, 9.265], [5.832, 12.267, 13.054], [3.794, 9.393, 12.401], [10.681, 3.169, 2.55], [6.811, 8.461, 9.616], [6.263, 2.273, 11.612], [12.32, 1.016, 13.38], [2.152, 12.806, 12.703], [9.733, 6.017, 0.153], [1.648, 8.817, 1.747], [8.367, 6.219, 6.937], [12.699, 2.079, 6.623], [10.471, 8.482, 10.339], [1.831, 13.596, 5.315], [8.15, 9.753, 0.188], [7.787, 2.727, 13.349], [9.208, 13.361, 11.505], [9.069, 4.862, 10.503]]}}, "structure_relaxed_by_dft": {"cubic_cell_side_angstrom": 13.606, "positions_angstrom": {"As": [[3.773, 7.441, 10.616], [4.853, 9.237, 6.281], [7.425, 10.285, 2.206], [1.752, 10.001, 7.308], [11.972, 0.519, 8.701], [9.232, 12.021, 9.751], [4.552, 3.599, 7.561], [4.169, 0.214, 0.269]], "Ge": [[10.908, 6.273, 10.065], [7.944, 0.882, 3.216], [9.407, 4.039, 8.139], [0.851, 6.686, 2.55], [11.215, 1.132, 2.113], [12.53, 9.401, 8.968], [0.735, 0.472, 0.796], [5.496, 0.776, 5.824], [9.574, 8.214, 0.992], [6.529, 6.385, 7.863], [3.168, 7.881, 0.056], [6.891, 13.324, 11.532], [11.97, 6.497, 13.542], [3.072, 0.926, 3.416], [13.05, 3.672, 8.453]], "Se": [[0.116, 10.911, 10.378], [11.543, 10.743, 7.23], [5.127, 7.391, 1.312], [6.593, 2.344, 1.824], [12.847, 7.026, 4.257], [6.132, 7.488, 11.211], [2.785, 5.577, 3.402], [3.873, 9.899, 8.415], [2.851, 2.555, 8.952], [13.241, 4.753, 4.843], [2.697, 9.307, 5.209], [0.616, 7.971, 8.141], [1.837, 5.006, 5.521], [1.615, 4.569, 8.881], [3.08, 5.894, 12.39], [4.732, 2.416, 4.306], [3.712, 12.907, 6.429], [12.4, 2.372, 10.294], [11.825, 8.796, 0.516], [0.052, 12.304, 2.226], [1.843, 2.266, 1.935], [13.546, 5.111, 1.048], [6.3, 1.962, 7.707], [12.994, 12.519, 7.119], [9.377, 13.228, 1.831], [12.123, 12.531, 10.779], [9.27, 2.226, 4.657], [12.833, 5.976, 11.391], [9.629, 0.364, 8.354], [8.885, 8.62, 3.208], [3.974, 12.632, 2.36], [12.622, 0.126, 3.755], [5.209, 9.34, 2.603], [11.637, 5.538, 7.883], [4.798, 6.847, 6.301], [7.052, 12.934, 4.787], [6.811, 12.281, 9.398], [5.519, 4.84, 9.392], [5.507, 12.038, 12.973], [3.116, 9.418, 11.884], [10.432, 3.233, 2.887], [6.965, 8.323, 9.199], [6.375, 2.041, 11.697], [12.315, 1.48, 0.05], [2.081, 13.184, 12.703], [9.686, 5.945, 0.285], [1.422, 8.689, 1.432], [8.299, 5.627, 6.573], [12.62, 2.119, 6.785], [10.456, 8.581, 9.768], [1.898, 0.382, 5.394], [7.96, 9.607, 13.577], [7.86, 2.54, 13.435], [9.187, 12.989, 11.957], [8.993, 5.051, 10.439]]}}, "run_times": ["a learned potential's quench at 0.5 K/ps in LAMMPS, 4 melts to a run, 4 runs (400 atoms): 4,490 to 4,668 s each on 4 vCPUs (AMD EPYC, Intel Xeon).", "a learned potential's quench of 6 small cells in LAMMPS (78 atoms): 162 s on 4 vCPUs (AMD EPYC).", "r²SCAN-D3 relaxation, 6 runs (77 to 82 atoms): 243 to 736 s each on 16 vCPUs (Intel Xeon).", "r²SCAN-D3 single point, 6 runs (77 to 82 atoms): 13 to 27 s each on 16 vCPUs (Intel Xeon).", "HSE06 single point, 6 runs (77 to 82 atoms): 36 to 71 s each on 16 vCPUs (Intel Xeon)."]}